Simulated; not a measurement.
{"series": "Adsorption of GaMe3 on Si₀.₅Ge₀.₅(100)", "what_changes": "how the surface is ended", "about": "These values are gathered from the members' own records, and the series may have further members that aren't given here. A pair of members is compared in the methods that have both. The methods disagree on it if two put it in opposite orders, each by more than any stated margin, and it's otherwise too close to tell if one is within that margin. Signs are counted likewise. A percentage is null where the mean size is within the margin. Agreement between methods doesn't show that they're right.", "quantities": [{"quantity": "adsorption energy, in eV", "methods_and_checks": ["Plane-wave PAW DFT, with one adsorbate in a periodic slab's cell. A learned potential proposed the poses, r²SCAN+rVV10 relaxed the best, and the other functionals took its lowest structure, which they relaxed again on metals and left as it was elsewhere, so another form may be lower in them. Each value is for the lowest structure found in which the adsorbate stays whole, counted from the clean slab and the free adsorbate, and is negative for binding. A member that reacted in every start, or in effect in its lowest structure, is missing. Reactions weren't searched for and no barrier was calculated, so a member with no remark on a lower product may be only metastable too. Members can also differ in their cell, as each one's coverage shows, and unlike surfaces in their slab's thickness and in how fully they're ended."], "members": [{"member": "Si₀.₅Ge₀.₅(100)-(2×1), with one Cl on each dimer atom", "note": "0.8 per nm²; no bond to the surface; the search also met a lower product of a reaction, at -1.34 eV in r²SCAN+rVV10; its class is unchecked against measurements", "r²SCAN+rVV10": -0.39, "rev-vdW-DF2": -0.34, "RPBE-D3": -0.31, "HSE06-D3": -0.43, "ωB97M-V": -0.41}, {"member": "Si₀.₅Ge₀.₅(100)-(2×1), with one H on each dimer atom", "note": "0.8 per nm²; Ga partly bonded to the surface's H at 2.05 Å; the search also met a lower product of a reaction, at -0.83 eV in r²SCAN+rVV10; its class is unchecked against measurements", "r²SCAN+rVV10": -0.5, "rev-vdW-DF2": -0.45, "RPBE-D3": -0.42, "HSE06-D3": -0.61, "ωB97M-V": -0.54}, {"member": "Si₀.₅Ge₀.₅(100), with OH on each dimer's Si and H on its Ge, on alternate sides of the row", "note": "0.8 per nm²; Ga bonded to the surface's O at 2.17 Å; its class is unchecked against measurements", "r²SCAN+rVV10": -1.02, "rev-vdW-DF2": -0.85, "RPBE-D3": -0.8, "HSE06-D3": -1.04, "ωB97M-V": -1.04}], "agreement": {"margin": 0.05, "all methods": {"on_each_member's_sign": {"agree": 3, "disagree": 0}, "on_each_pair's_order": {"agree": 3, "disagree": 0}}, "rev-vdW-DF2 against r²SCAN+rVV10": {"on_each_member's_sign": {"agree": 3, "disagree": 0}, "on_each_pair's_order": {"agree": 3, "disagree": 0}, "mean_difference": 0.09, "mean_absolute_difference_as_percent_of_the_mean_size": 14.1, "mean_absolute_difference_in_changes_between_members_as_percent_of_their_mean_size": 19.0}, "RPBE-D3 against r²SCAN+rVV10": {"on_each_member's_sign": {"agree": 3, "disagree": 0}, "on_each_pair's_order": {"agree": 3, "disagree": 0}, "mean_difference": 0.127, "mean_absolute_difference_as_percent_of_the_mean_size": 19.9, "mean_absolute_difference_in_changes_between_members_as_percent_of_their_mean_size": 22.2}, "HSE06-D3 against r²SCAN+rVV10": {"on_each_member's_sign": {"agree": 3, "disagree": 0}, "on_each_pair's_order": {"agree": 3, "disagree": 0}, "mean_difference": -0.0567, "mean_absolute_difference_as_percent_of_the_mean_size": 8.9, "mean_absolute_difference_in_changes_between_members_as_percent_of_their_mean_size": 14.3}, "ωB97M-V against r²SCAN+rVV10": {"on_each_member's_sign": {"agree": 3, "disagree": 0}, "on_each_pair's_order": {"agree": 3, "disagree": 0}, "mean_difference": -0.0267, "mean_absolute_difference_as_percent_of_the_mean_size": 4.2, "mean_absolute_difference_in_changes_between_members_as_percent_of_their_mean_size": 3.2}}}]}